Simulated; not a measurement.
{"material": "Pm-3m ScAl₃(100) on Ibam SiSe₂(110)", "family": "metals on semiconductors and insulators", "design": {"substrate": "SiSe2", "film": "ScAl3", "fit": 1}, "method": "One abrupt interface between two stoichiometric slabs in vacuum, at 0 K, with the film strained to the substrate. Indices are on the axes of each space group's standard setting. Each crystal was relaxed beforehand in r²SCAN+rVV10 in VASP. The learned potential PET-MAD ranked its faces and endings, and with D3 chose the arrangement, and but for magnetic metals and some other magnets set the film's thinning and inner displacements and each slab's far face, which DFT holds as they are. r²SCAN+rVV10 in our DFT code (PAW, 480 eV, dipole correction) relaxed up to 6 Å on each side of the interface, and the same atoms of each slab alone, for up to three pairs of endings. The values are those of the pair with the highest work of separation less the cost of its two cuts, which is the potential's less what the bare slabs gain in DFT. Band edges are those of the unstrained bulk crystals in HSE06, plus any spin–orbit shift from r²SCAN in VASP, lined up by the atoms' potentials in each slab's middle, and followed to the interface along any field there.", "check_against_measurements": {"summary": "The barriers were compared with published measurements on 249 pairs, whatever face was measured and with a pair's two barriers related by its measured gap, and were 0.45 eV off for electrons and 0.53 for holes (root mean square), with the largest misses on wide gaps. Their differences between two substrates under one metal beat predicting none, though for electrons only narrowly without the gaps of over 5 eV, but those between two metals on one substrate didn't: they were 0.44 eV off against 0.38, though 70% of those measured at 0.2 eV or more had the right sign. The works were compared with those of 62 pairs, mostly from liquid drops on ceramics or glass and then raised by 28% (the median by which the solid metals' calculated surface energies exceed their liquids' measured surface tensions), and were 0.76 J/m² too high on average, most of all on nitrides, SiC and diamond, and their differences were worse than predicting none (1.04 against 0.54 J/m²). The dipole is unchecked. Where two metals' barriers were calculated to differ by 0.65 eV or more, the measured difference was typically a third of that, so a ranking of metals is the calculation's, and may not hold in real contacts. The 25 electron barriers that were calculated at 0.6 eV or less, with 1.5 eV or more for holes, were 0.5 eV too low on average. About a fifth of the library was added after this comparison: most of its magnets, ordered alloys and semimetals, every crystal of over 24 atoms, and those with Pr, Nd or a noble gas. Eleven electron barriers with those metals, seven of them Cr's, were then 0.77 eV off, or 0.43 without Cr on BN, which was 2.2 eV too low. Three more were stopped unfinished.", "properties": {"electron barrier": {"bar": "missed, with an error in a change of substrate of 0.63 eV, against a bar of 0.40 and 1.31 for predicting no change", "least_change_taken_as_resolved": "0.65 eV"}, "hole barrier": {"bar": "missed, with an error in a change of substrate of 0.80 eV, against a bar of 0.40 and 1.71 for predicting no change", "least_change_taken_as_resolved": "0.8 eV"}}, "failed": {"a barrier's change between two metals on one substrate": "an error of 0.44 eV, against a bar of 0.40 and 0.38 for predicting no change", "work of separation": "an error in a change of 1.04 J/m², against a bar of 0.45 and 0.54 for predicting no change"}}, "known_limit": "Against measurements of liquid metals on crystals with a gap, this method's works of separation did worse than predicting no change. They are those of ideal, clean faces, and can be many times the measured ones, above all on diamond, SiC and nitrides. Our DFT code often warns that a k-mesh, which is shifted off Γ, lacks the crystal's symmetry. For 107 bulk crystals with that warning, the HSE06 gaps were within 0.1 eV of VASP's. Its effect on the slabs is untested.", "warnings": ["Nothing tests how far the two crystals would react in time, or whether this interface could be grown. Other faces, endings or oxygen contents can give very different values."], "caution": "Some of these results are doubtful; see the notes after them.", "substrate": {"formula": "SiSe2", "space_group": "Ibam", "lattice_lengths_A": [6.008, 9.642, 5.851], "face": "(110)", "cells_in_the_ending": 1, "outer_planes_before_relaxing": "Se, Se at 1.3 Å, Si₂ at 1.7 Å, Se at 2.2 Å", "on_the_relaxed_bare_face": "each element's outermost atom lies at a depth of 0.0 Å for Se and 1.7 Å for Si", "hse06_gap_eV": 2.66, "r2scan_rvv10_gap_without_spin_orbit_coupling_eV": 2.04, "spin_orbit_coupling_included": true, "bare_ionisation_energy_eV": 6.19, "bare_electron_affinity_eV": 3.53}, "film": {"formula": "ScAl3", "space_group": "Pm-3m", "lattice_lengths_A": [4.079, 4.079, 4.079], "face": "(100)", "cells_in_the_ending": 1, "outer_planes_before_relaxing": "ScAl, Al₂ at 2.0 Å", "on_the_relaxed_bare_face": "each element's outermost atom lies at a depth of 0.0 Å for Sc and 0.1 Å for Al", "note": "The lattice lengths are the unstrained crystal's, and the bare levels the strained film's.", "bare_work_function_eV": 3.81}, "fit": "4 cells of ScAl₃(100) on 2 of SiSe₂(110), with [011] along [001], in 66.5 Å² and 96 atoms; the film is strained by +1.4% and −1.6% in the plane and +0.2% along its normal", "values": {"electron_barrier_eV": 0.19, "hole_barrier_eV": 2.46, "work_of_separation_J_per_m2": 0.59, "shortest_distance_across_A": 2.76, "interface_dipole_eV": 0.08}, "standard_errors": {"electron_barrier_eV": 0.2, "hole_barrier_eV": 0.2, "interface_dipole_eV": 0.2}, "definitions": {"electron_barrier_eV": "The substrate's conduction edge less the Fermi level.", "hole_barrier_eV": "The Fermi level less the substrate's valence edge.", "work_of_separation_J_per_m2": "The energy to part the interface into two relaxed slabs, with the film still strained.", "shortest_distance_across_A": "The shortest distance between an atom of the substrate and one of the film.", "interface_dipole_eV": "How far joining raises the film's levels against the substrate's, from where a common vacuum level puts them.", "standard_errors": "Rough allowances for tied endings, a field in a slab, charge in r²SCAN's bands or a semimetal's gap on the k-mesh. They aren't statistical, and leave out the method's own error."}, "search": ["the learned potential PET-MAD, with D3's dispersion, relaxed 32 placings of 2 pairs of endings, and has a work of separation of 0.69 J/m² for this one", "SiSe₂ ends, before relaxing and in one cell of its face, in Se, Se at 1.3 Å, Si₂ at 1.7 Å, Se at 2.2 Å", "ScAl₃ ends, before relaxing and in one cell of its face, in ScAl, Al₂ at 2.0 Å"], "other_endings": ["in the same DFT with ScAl₃ ending in Al₂, ScAl at 2.0 Å, which ranks 0.41 J/m² behind: electron barrier 0.31 eV, hole barrier 2.34 eV, dipole +0.61 eV and work of separation 0.22 J/m², with a bare work function of 4.45 eV for ScAl₃ and Al–Se nearest across (its joined cell's furthest atom, of Al, moved 0.22 Å; less sure, for charge in r²SCAN's own bands)"], "bonding": "shortest distance across 2.76 Å (Sc–Se, the film's atom first); contacts within 1.17 times their covalent radii and 0.7 Å of both atoms' shortest: Sc–Se 6.0 per nm² at 2.76–2.77 Å", "structure": {"cell_A": [[5.851, 0.0, 0.0], [0.0, 11.36, 0.0], [0.0, 0.0, 44.8]], "symbols": "Se Se Si Si Se Se Se Se Si Si Se Se Se Se Si Si Se Se Se Se Si Si Se Se Se Se Si Si Se Se Se Se Si Si Se Se Se Se Si Si Se Se Se Se Si Si Se Se Al Al Sc Al Al Al Sc Al Al Al Sc Al Al Al Sc Al Al Al Sc Al Al Al Sc Al Al Al Sc Al Al Al Sc Al Al Al Sc Al Al Al Sc Al Al Al Sc Al Al Al Sc Al", "substrate_atoms": 48, "positions_from_the_learned_potential_A": [[5.83, 3.57, 6.55], [2.91, 5.56, 7.89], [4.37, 3.85, 8.27], [1.44, 3.85, 8.27], [2.9, 2.14, 8.62], [5.83, 4.13, 10.0], [0.0, 0.34, 11.67], [2.93, 2.37, 12.93], [4.39, 0.67, 13.39], [1.46, 0.67, 13.39], [0.0, 4.66, 13.84], [0.0, 1.01, 15.11], [2.93, 2.84, 16.76], [0.0, 4.87, 18.03], [1.46, 3.18, 18.49], [4.39, 3.18, 18.49], [0.0, 1.48, 18.94], [2.93, 3.51, 20.21], [4.7, 5.15, 22.67], [4.11, 2.0, 25.15], [5.56, 0.64, 23.94], [2.63, 0.64, 23.96], [1.75, 4.97, 25.14], [1.17, 10.64, 25.14], [2.91, 9.25, 6.55], [5.83, 11.24, 7.89], [1.44, 9.53, 8.27], [4.37, 9.53, 8.27], [5.83, 7.82, 8.62], [2.91, 9.81, 10.0], [2.93, 6.02, 11.67], [0.0, 8.05, 12.93], [1.46, 6.35, 13.39], [4.39, 6.35, 13.39], [2.93, 10.34, 13.84], [2.93, 6.69, 15.11], [0.0, 8.52, 16.76], [2.93, 10.55, 18.03], [4.39, 8.86, 18.49], [1.46, 8.86, 18.49], [2.93, 7.16, 18.94], [0.0, 9.19, 20.21], [1.17, 1.82, 22.67], [1.77, 7.5, 22.66], [3.22, 6.32, 23.94], [0.3, 6.33, 23.95], [4.08, 10.83, 22.67], [4.67, 7.68, 25.14], [0.0, 0.63, 38.25], [0.0, 3.47, 38.25], [4.39, 2.04, 36.15], [1.47, 2.04, 36.21], [0.01, 0.62, 34.12], [0.0, 3.47, 34.12], [4.38, 2.04, 32.08], [1.46, 2.05, 32.07], [5.84, 0.63, 30.0], [0.0, 3.47, 30.01], [4.36, 2.04, 27.92], [1.44, 2.07, 28.07], [0.0, 6.31, 38.25], [0.0, 9.15, 38.25], [4.39, 7.72, 36.15], [1.47, 7.72, 36.21], [0.01, 6.3, 34.12], [0.0, 9.15, 34.12], [4.4, 7.72, 32.08], [1.47, 7.73, 32.07], [0.02, 6.31, 30.0], [5.85, 9.15, 30.01], [4.42, 7.72, 27.92], [1.49, 7.75, 28.07], [2.93, 3.47, 38.25], [2.93, 6.31, 38.25], [1.46, 4.88, 36.15], [4.39, 4.88, 36.21], [2.93, 3.46, 34.12], [2.93, 6.31, 34.12], [1.47, 4.89, 32.08], [4.4, 4.88, 32.07], [2.93, 3.47, 30.01], [2.94, 6.31, 30.0], [1.5, 4.91, 27.92], [4.42, 4.87, 28.07], [2.93, 9.15, 38.25], [2.93, 0.63, 38.25], [1.46, 10.56, 36.15], [4.39, 10.56, 36.21], [2.93, 9.14, 34.12], [2.93, 0.63, 34.12], [1.46, 10.57, 32.08], [4.39, 10.56, 32.07], [2.93, 9.15, 30.01], [2.91, 0.63, 30.0], [1.43, 10.59, 27.92], [4.36, 10.55, 28.06]], "relaxed_positions_A": [[5.83, 3.57, 6.55], [2.91, 5.56, 7.89], [4.37, 3.85, 8.27], [1.44, 3.85, 8.27], [2.9, 2.14, 8.62], [5.83, 4.13, 10.0], [0.0, 0.34, 11.67], [2.93, 2.37, 12.93], [4.39, 0.67, 13.39], [1.46, 0.67, 13.39], [0.0, 4.66, 13.84], [0.0, 1.01, 15.11], [2.93, 2.84, 16.76], [0.0, 4.87, 18.03], [1.46, 3.18, 18.49], [4.39, 3.18, 18.49], [0.0, 1.48, 18.94], [2.93, 3.51, 20.21], [4.68, 5.14, 22.7], [4.13, 2.02, 25.15], [5.57, 0.63, 23.98], [2.64, 0.65, 23.99], [1.73, 4.93, 25.15], [1.2, 10.61, 25.15], [2.91, 9.25, 6.55], [5.83, 11.24, 7.89], [1.44, 9.53, 8.27], [4.37, 9.53, 8.27], [5.83, 7.82, 8.62], [2.91, 9.81, 10.0], [2.93, 6.02, 11.67], [0.0, 8.05, 12.93], [1.46, 6.35, 13.39], [4.39, 6.35, 13.39], [2.93, 10.34, 13.84], [2.93, 6.69, 15.11], [0.0, 8.52, 16.76], [2.93, 10.55, 18.03], [4.39, 8.86, 18.49], [1.46, 8.86, 18.49], [2.93, 7.16, 18.94], [0.0, 9.19, 20.21], [1.18, 1.83, 22.71], [1.75, 7.5, 22.71], [3.21, 6.31, 23.98], [0.28, 6.33, 23.99], [4.09, 10.82, 22.7], [4.65, 7.7, 25.15], [0.0, 0.63, 38.27], [-0.0, 3.47, 38.26], [4.39, 2.05, 36.16], [1.46, 2.05, 36.22], [0.0, 0.63, 34.13], [0.0, 3.47, 34.14], [4.39, 2.05, 32.08], [1.46, 2.05, 32.09], [5.84, 0.63, 30.0], [0.0, 3.47, 30.0], [4.37, 2.04, 27.91], [1.44, 2.07, 28.08], [0.0, 6.31, 38.27], [-0.0, 9.15, 38.26], [4.39, 7.73, 36.16], [1.46, 7.73, 36.22], [0.0, 6.31, 34.13], [0.0, 9.15, 34.14], [4.39, 7.73, 32.08], [1.47, 7.73, 32.09], [0.01, 6.31, 30.0], [5.85, 9.15, 30.0], [4.41, 7.72, 27.91], [1.48, 7.75, 28.08], [2.93, 3.47, 38.27], [2.92, 6.31, 38.26], [1.46, 4.89, 36.16], [4.39, 4.89, 36.22], [2.93, 3.47, 34.13], [2.93, 6.31, 34.14], [1.47, 4.89, 32.08], [4.39, 4.89, 32.09], [2.93, 3.47, 30.0], [2.94, 6.31, 30.0], [1.49, 4.9, 27.9], [4.41, 4.87, 28.08], [2.93, 9.15, 38.27], [2.92, 0.63, 38.26], [1.46, 10.57, 36.16], [4.39, 10.57, 36.22], [2.93, 9.15, 34.13], [2.93, 0.63, 34.14], [1.46, 10.57, 32.08], [4.39, 10.57, 32.09], [2.93, 9.15, 30.0], [2.92, 0.63, 30.0], [1.44, 10.58, 27.9], [4.37, 10.55, 28.08]], "largest_force_eV_per_A": 0.032}, "notes_on_the_results": {"warnings": ["The Fermi level has reached r²SCAN's own conduction band, whose carriers hold it back, so the barriers are less sure. The edges are read just behind the relaxed atoms.", "The joined cell has rearranged, moving an atom of Se in SiSe₂ by 2.9 Å, and another search could end elsewhere."]}, "run_times": ["structure search with the learned potential PET-MAD and D3 (96 atoms): 273 s on 16 vCPUs (AMD EPYC).", "r²SCAN+rVV10 potentials and edges of a bulk crystal in our DFT code (6 atoms): 6 s on 16 vCPUs (AMD EPYC).", "HSE06 band edges of a bulk crystal in our DFT code (6 atoms): 11 s on 16 vCPUs (AMD EPYC).", "r²SCAN+rVV10 relaxation of a slab in our DFT code, 5 runs (48 to 96 atoms): 21 to 169 s each on 16 vCPUs (AMD EPYC).", "r²SCAN+rVV10 single point of a slab in our DFT code, 5 runs (48 to 96 atoms): 12 to 173 s each on 16 vCPUs (AMD EPYC)."]}